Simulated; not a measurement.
{"film": "amorphous In–Ga–Zn oxide (In:Ga:Zn = 1:1:2)", "defect": "an oxygen vacancy", "series": "Oxygen vacancies in amorphous In–Ga–Zn oxide (In:Ga:Zn = 1:1:2), from site to site", "method": "Plane-wave PAW DFT in our DFT code, at the one k-point (¼, ¼, ¼) and at the film's own fixed lattice. r²SCAN found the structures, with the middle of a smooth cutoff at 330 eV in the searches and then at 540 eV. HSE06, DD-PBE0 and HISS are single points at those structures, at 510 eV. DD-PBE0 has 1/ε∞ = 0.28 of exact exchange, by the film's calculated ε∞, and HISS is a double range-separated hybrid. An even number of electrons was relaxed without spin, and then tested for a lower magnetic state in r²SCAN, but in the hybrids only at saddles with a narrow gap. \"HSE06, relaxed\" is no single point, but has each structure converged again in HSE06. At each charge DFT relaxed starting structures about the site, and for a full shell that stayed there a learned potential proposed more. The lowest form at the site was taken, which needn't be the lowest in the cell. Where hops were searched, it then settled, step by step, into any lower minimum that it reaches with its electrons kept, either over less than 0.2 eV or, if that minimum is no hop away, by a way no higher than its lowest hop. Values are for the settled form unless they say otherwise. A vacancy lies at that O site of the perfect film which is left over when all O are matched to those by the least movement, so it can move while trapped electrons stay on some of the same metals. An ionised one often settles at another site, and its main level then includes that move. Annealing, which wasn't done, would let an ionised one find lower sites and the glass close up further about it, and so raise its levels. A hop moves an O or H by over 1.5 Å to another site, or changes what an H is bonded to. It keeps any trapped electrons at every minimum and saddle on its way, and in r²SCAN has a barrier back of at least 0.15 eV. Its barrier is r²SCAN's highest saddle over the start, with no zero-point energy or correction for images. Where it has several, those within 0.1 eV of that one were tested too, and some lower ones, as where its prefactor is large. Its rate adds the waiting time over any of them that lengthens the wait by a quarter or more in some method. An untested one may still be the slowest. A rate is along that one way, and counts no time in any minimum but the start. A hop's end may fall further. A single hop may be undone, so these aren't the activation energies of diffusion. Climbing-image nudged elastic bands (NEBs) ran towards the likeliest neighbouring minima. A saddle was sought at each hump, and any that converged was relaxed down both sides, until saddles, or NEBs with no hump, joined the two ends, or a few rounds had run. The lowest hops found are given, with each sort of end in turn. Rates are from harmonic transition-state theory with quantum modes and no thermal expansion, times Skodje and Truhlar's tunnelling factor for a parabolic barrier. A prefactor is one saddle's rate divided by exp(−barrier/kT), so it includes the zero-point energy, which the barrier leaves out. Every method's rate has r²SCAN's prefactor, in which any other mode within 15 cm⁻¹ of zero counts as 15. The modes are the whole cell's, at the lower cutoff. Structures and charges are r²SCAN's. In, Ga and Zn count as bonded to O within 2.65, 2.35 and 2.5 Å, and to H within 2.45, 2.2 and 2.25. A bond to O is broken or made if it passes that by 0.15 Å on both sides. Coordinates are in Å from the O, the vacant site, the H or the middle of two H.", "film's_making": "The film is modelled by 8 cubic, periodic and stoichiometric cells of 162 atoms, with no surface and no hydrogen of their own. A learned potential cooled each from a melt, at 30 K/ps from 1,900 to 700 K, at no pressure. Most compositions were cooled more slowly, but those like this one then tend to crystallise. r²SCAN relaxed the cells to zero pressure, though a cube keeps a shear stress of about 1 GPa, and aged them: it put a vacancy (neutral, and +2) or a proton at each O, or a hydride beside each metal atom, relaxed, undid that and relaxed again, and kept any form that was over 0.04 eV lower with no O–O or metal–metal bond. A wider search can still find lower ones. A sputtered or ALD film isn't made so, and its structure may differ.", "known_errors": "At 34 sites r²SCAN's search was repeated with twice the effort and another seed. Of their 50 lowest barriers, 37 stayed within 0.05 eV. The rest moved by a median of 24%, and three several-fold, mostly as the defect began in another form. At the full cutoff and with opposite finite differences, 12 hops' r²SCAN prefactors moved by 0.08 of a decade (root mean square; 20%), but the harmonic approximation itself wasn't tested. Converged again in cells eight times as large, in r²SCAN at the lower cutoff, 61 barriers moved by 0.10 eV (root mean square; 12% of their mean), and most where the defect rearranges the film widely. Nine more had saddles whose filled level lay over r²SCAN's conduction edge or within 0.3 eV of it, and at least four of those ionised. Even with their electrons kept at the defect, the nine fell by 25% on average (17% in HSE06 at those structures), and two by over 75%. At the same structures, 31 r²SCAN barriers differed in VASP by 0.05 eV (root mean square; 6%). Against the RPA at the same structures, 36 barriers of defects with H were on average 12% lower in r²SCAN, and 7 to 8% in HSE06 and DD-PBE0, while HISS's scattered by 12%. For 24 of bare vacancies, the root mean square difference was 5% in HSE06 and DD-PBE0, 10% in r²SCAN and 14% in HISS. ", "lab_check": "We found no measured barrier or rate that is known to be this defect's, so these values are unchecked. Models of films' anneals and transistors' drift that were built on like calculations have missed their tests against measurements.", "cell": {"atoms": "In18 Ga18 Zn36 O90", "side_Å": 12.81, "film's_density_g/cm³": 5.67}, "site": "cell 1, site 112 (In2Ga), an O that was chosen at random, apart from its cell's others", "charges": [{"charge": "+2", "start": {"vacant_O_site_in_the_perfect_film": {"its_metals_(and_how_many_O_each_has)": "Ga at 1.85 Å (4 O), In at 2.13 Å (6 O), In at 2.20 Å (5 O)", "Bader_charge_e": -1.29, "electron's_potential_energy_over_the_mean_at_O_eV": 0.37}}, "search": "10 relaxations at neighbouring places, 34 NEBs and 32 saddles", "hops": [{"hop": "the vacancy moves", "saddles_on_the_way": 4, "film's_change": {"furthest_move": "O by 1.94 Å", "move_over_0.5_Å": "6 O, 3 Zn and 1 In", "bonds_broken": "1 In–O, 1 Ga–O and 5 Zn–O", "bonds_made": "2 In–O, 1 Ga–O and 3 Zn–O"}, "saddle": {"its_unstable_mode_moves_most": "O", "moving_O's_metals": "In at 2.01 Å (4 O), In at 2.06 Å (5 O)", "atoms_within_3.5_Å_of_the_moving_O_xyz": "O 0.00 0.00 0.00; In 0.03 -1.45 -1.38; In -1.72 0.96 0.59; Zn 1.11 -1.78 1.86; O -0.69 2.87 0.24; O -1.49 0.54 2.59; O 1.96 -1.20 -2.13; Zn 2.78 0.48 1.40; O -1.88 -1.55 -2.12; Ga 0.20 2.96 -1.38; Zn 2.43 0.68 -2.14; O 2.88 -1.45 0.96; O -0.92 -2.27 2.33; O -3.33 -0.62 0.76", "imaginary_wavenumber_cm⁻¹": 80}, "end": {"metals_about_the_emptied_site": "In2Zn"}, "end_over_the_start_eV": {"r²SCAN": 0.03, "HSE06": 0.03, "DD-PBE0": 0.03, "HISS": 0.02, "HSE06, relaxed": 0.04}, "barrier_eV": {"r²SCAN": 0.45, "HSE06": 0.41, "DD-PBE0": 0.41, "HISS": 0.4, "HSE06, relaxed": 0.42}, "barrier's_range_across_methods": {"eV": 0.05, "percent_of_their_mean": 12}, "zero-point_change_eV": 0.01, "rates": {"100 °C": {"prefactor_THz": 11.0, "log10_of_the_rate_per_second": {"r²SCAN": 6.9, "HSE06": 7.4, "DD-PBE0": 7.5, "HISS": 7.6, "HSE06, relaxed": 7.4}, "range_in_decades": 0.7}, "250 °C": {"prefactor_THz": 12.0, "log10_of_the_rate_per_second": {"r²SCAN": 8.7, "HSE06": 9.1, "DD-PBE0": 9.1, "HISS": 9.2, "HSE06, relaxed": 9.1}, "range_in_decades": 0.5}, "400 °C": {"prefactor_THz": 12.0, "log10_of_the_rate_per_second": {"r²SCAN": 9.7, "HSE06": 10.0, "DD-PBE0": 10.0, "HISS": 10.1, "HSE06, relaxed": 10.0}, "range_in_decades": 0.4}}}, {"hop": "the vacancy moves", "saddles_on_the_way": 6, "film's_change": {"furthest_move": "O by 2.41 Å", "move_over_0.5_Å": "7 O, 5 Zn, 2 Ga and 3 In", "bonds_broken": "1 In–O, 3 Ga–O and 8 Zn–O", "bonds_made": "5 In–O, 1 Ga–O and 3 Zn–O"}, "saddle": {"its_unstable_mode_moves_most": "O", "moving_O's_metals": "In at 2.03 Å (4 O), In at 2.08 Å (5 O)", "atoms_within_3.5_Å_of_the_moving_O_xyz": "O 0.00 0.00 0.00; In 1.70 -1.10 0.08; In 0.19 0.82 1.90; O 1.87 -0.53 2.06; Zn -1.63 -1.93 1.46; O -1.66 -0.36 2.46; O -2.20 -0.33 -2.27; In -0.75 -1.64 -2.96", "imaginary_wavenumber_cm⁻¹": 88}, "end": {"metals_about_the_emptied_site": "In2Zn"}, "end_over_the_start_eV": {"r²SCAN": 0.16, "HSE06": 0.15, "DD-PBE0": 0.17, "HISS": 0.1, "HSE06, relaxed": 0.16}, "barrier_eV": {"r²SCAN": 0.75, "HSE06": 0.69, "DD-PBE0": 0.7, "HISS": 0.63, "HSE06, relaxed": 0.69}, "barrier's_range_across_methods": {"eV": 0.11, "percent_of_their_mean": 16}, "zero-point_change_eV": 0.05, "rates": {"100 °C": {"prefactor_THz": 3.1, "log10_of_the_rate_per_second": {"r²SCAN": 2.4, "HSE06": 3.2, "DD-PBE0": 3.1, "HISS": 3.9, "HSE06, relaxed": 3.2}, "range_in_decades": 1.5}, "250 °C": {"prefactor_THz": 4.3, "log10_of_the_rate_per_second": {"r²SCAN": 5.4, "HSE06": 6.0, "DD-PBE0": 5.9, "HISS": 6.5, "HSE06, relaxed": 6.0}, "range_in_decades": 1.1}, "400 °C": {"prefactor_THz": 4.9, "log10_of_the_rate_per_second": {"r²SCAN": 7.1, "HSE06": 7.5, "DD-PBE0": 7.5, "HISS": 8.0, "HSE06, relaxed": 7.5}, "range_in_decades": 0.8}}}, {"hop": "the vacancy moves", "saddles_on_the_way": 6, "film's_change": {"furthest_move": "O by 2.98 Å", "move_over_0.5_Å": "8 O, 2 Ga, 1 In and 3 Zn", "bonds_broken": "2 In–O, 2 Ga–O and 5 Zn–O", "bonds_made": "2 In–O, 2 Ga–O and 3 Zn–O"}, "saddle": {"its_unstable_mode_moves_most": "O", "moving_O's_metals": "Ga at 1.79 Å (4 O), In at 2.27 Å (6 O)", "atoms_within_3.5_Å_of_the_moving_O_xyz": "O 0.00 0.00 0.00; Ga -1.43 1.07 0.13; In -1.20 -1.93 0.00; O -2.69 -0.25 -0.05; Zn 0.45 1.85 -2.09; In 0.88 -1.44 2.37; O 0.69 -2.82 -0.24; O -1.15 -1.65 2.12; O -1.17 2.62 -1.23; O 2.63 -1.16 -1.53; O 2.19 2.01 -1.45; O -0.29 0.49 -3.27; Zn -1.92 -0.49 -2.68; O -2.03 2.33 1.32; O 2.33 2.13 1.50", "imaginary_wavenumber_cm⁻¹": 91}, "end": {"metals_about_the_emptied_site": "InGaZn2"}, "end_over_the_start_eV": {"r²SCAN": 0.75, "HSE06": 0.93, "DD-PBE0": 0.98, "HISS": 1.15}, "barrier_eV": {"r²SCAN": 1.54, "HSE06": 1.7, "DD-PBE0": 1.76, "HISS": 1.97, "HSE06, relaxed": 1.71}, "barrier's_range_across_methods": {"eV": 0.42, "percent_of_their_mean": 24}, "zero-point_change_eV": -0.06, "rates": {"100 °C": {"prefactor_THz": 16.0, "log10_of_the_rate_per_second": {"r²SCAN": -7.7, "HSE06": -9.8, "DD-PBE0": -10.5, "HISS": -13.4, "HSE06, relaxed": -9.8}, "range_in_decades": 5.7}, "250 °C": {"prefactor_THz": 12.0, "log10_of_the_rate_per_second": {"r²SCAN": -1.8, "HSE06": -3.3, "DD-PBE0": -3.8, "HISS": -5.9, "HSE06, relaxed": -3.3}, "range_in_decades": 4.1}, "400 °C": {"prefactor_THz": 11.0, "log10_of_the_rate_per_second": {"r²SCAN": 1.5, "HSE06": 0.3, "DD-PBE0": -0.1, "HISS": -1.7, "HSE06, relaxed": 0.3}, "range_in_decades": 3.2}}, "notes": ["At the end, relaxing in HSE06 led to another structure, with a move of 1.1 Å, so that has no value."]}], "notes": ["The search also has a saddle that r²SCAN converged from a structure to which HSE06 had carried a higher one."]}, {"charge": "0", "start": {"vacant_O_site_in_the_perfect_film": {"its_metals_(and_how_many_O_each_has)": "Ga at 1.85 Å (4 O), In at 2.13 Å (6 O), In at 2.20 Å (5 O)", "Bader_charge_e": -1.29, "electron's_potential_energy_over_the_mean_at_O_eV": 0.37}, "trapped_electrons": {"of_the_highest_filled_level": "In with 4 O has 29% (and gains 0.86 e), In with 4 O has 8% (and gains 0.28 e)", "closest_of_those_metals": "In–In at 2.93 Å, against 3.25 in the perfect film"}}, "search": "11 relaxations at neighbouring places, 13 NEBs and 17 saddles", "ionising": "It can give electrons to the conduction band. In r²SCAN the lowest such way found has its top 0.14 eV over the start. That is only an upper bound, and has no rate, since the band lies well over its true edge at this k-point. That way is lower than any hop that was found at this charge, so in r²SCAN it would probably ionise first.", "hops": [{"hop": "the vacancy moves", "saddles_on_the_way": 1, "film's_change": {"furthest_move": "O by 3.17 Å", "move_over_0.5_Å": "2 O, 1 In and 1 Ga", "bonds_broken": "3 Ga–O and 2 Zn–O", "bonds_made": "2 In–O and 1 Ga–O"}, "saddle": {"its_unstable_mode_moves_most": "O", "moving_O's_metals": "In at 2.06 Å (4 O), Zn at 2.06 Å (4 O), In at 2.31 Å (5 O)", "atoms_within_3.5_Å_of_the_moving_O_xyz": "O 0.00 0.00 0.00; In -0.63 -1.96 -0.07; Zn 1.66 0.28 -1.19; In -1.89 0.56 1.22; O 0.76 1.91 -1.85; Ga -0.05 2.79 -0.53; O -0.85 2.58 1.13; O -0.61 -2.47 1.95; O -2.42 -2.15 -1.10", "imaginary_wavenumber_cm⁻¹": 158}, "end": {"trapped_electrons": {"of_the_highest_filled_level": "Zn with 3 O has 19% (and gains 0.57 e), In with 4 O has 13% (and gains 0.46 e), Zn with 3 O has 8% (and gains 0.21 e)", "closest_of_those_metals": "Zn–Zn at 2.61 Å, against 2.94 in the perfect film"}, "metals_about_the_emptied_site": "InZn3"}, "end_over_the_start_eV": {"r²SCAN": 0.25, "HSE06": 0.28, "DD-PBE0": 0.29, "HISS": 0.28, "HSE06, relaxed": 0.27}, "barrier_eV": {"r²SCAN": 1.76, "HSE06": 2.07, "DD-PBE0": 2.25, "HISS": 2.63, "HSE06, relaxed": 2.07}, "barrier's_range_across_methods": {"eV": 0.88, "percent_of_their_mean": 41}, "zero-point_change_eV": -0.1, "rates": {"100 °C": {"prefactor_THz": 760.0, "log10_of_the_rate_per_second": {"DD-PBE0": -15.5, "HISS": -20.7, "HSE06, relaxed": -13.1}, "range_in_decades": 7.6}, "250 °C": {"prefactor_THz": 540.0, "log10_of_the_rate_per_second": {"DD-PBE0": -6.9, "HISS": -10.6, "HSE06, relaxed": -5.2}, "range_in_decades": 5.5}, "400 °C": {"prefactor_THz": 470.0, "log10_of_the_rate_per_second": {"DD-PBE0": -2.2, "HISS": -5.1, "HSE06, relaxed": -0.8}, "range_in_decades": 4.2}}, "notes": ["At the saddle, in r²SCAN and HSE06, the highest filled level lies over the conduction edge or within 0.3 eV of it, so in a larger cell the band may take its electrons.", "At the saddle, in HISS, two electrons are unpaired, though the structure was found without spin.", "At the saddle, the program warns of gap_may_close in HSE06, DD-PBE0 and relaxed HSE06."]}]}], "note_on_the_runs": "A run of rough relaxations has up to four, with the time of all and the steps of the longest.", "run_times": ["rough r²SCAN relaxations of a search, in our DFT code, 6 runs (161 atoms): 216 to 382 s each on 8 vCPUs (AMD EPYC).", "rough r²SCAN bands, with their saddles and descents, in our DFT code, 47 runs (161 atoms): 97 to 2,175 s each on 8 vCPUs (AMD EPYC, Intel Xeon).", "r²SCAN saddle search and single point, in our DFT code, 6 runs (161 atoms): 190 to 387 s each on 8 vCPUs (AMD EPYC).", "HSE06 saddle search and single point, in our DFT code, 4 runs (161 atoms): 26 to 52 s each on one H200.", "a rough r²SCAN saddle and its descents, in our DFT code (161 atoms): 524 s on 4 vCPUs (Intel Xeon).", "single points in HSE06, DD-PBE0, HISS, with the search for lower states, in our DFT code, 6 runs (161 atoms): 47 to 221 s each on one H200.", "r²SCAN relaxation and single point, in our DFT code, 4 runs (161 atoms): 147 to 204 s each on 8 vCPUs (AMD EPYC).", "HSE06 relaxation and single point, in our DFT code, 3 runs (161 atoms): 21 to 25 s each on one H200.", "the whole cell's rough r²SCAN force constants, by finite differences, in our DFT code, 5 runs (161 atoms): 158 to 173 s each on one H200.", "single points in HSE06, DD-PBE0, HISS, with the search for lower states, in our DFT code, 2 runs (161 atoms): 37 to 39 s each on one H100.", "HSE06 saddle search and single point, in our DFT code (161 atoms): 27 s on one H100.", "HSE06 relaxation and single point, in our DFT code (161 atoms): 25 s on one H100.", "the whole cell's rough r²SCAN force constants, by finite differences, in our DFT code, 2 runs (161 atoms): 162 to 178 s each on one H100.", "single points in r²SCAN, HSE06, DD-PBE0, HISS, with the search for lower states, in our DFT code, 2 runs (161 atoms): 40 to 52 s each on one H100."]}